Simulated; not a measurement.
{"formula": "Fr2CoCrS4", "space_group": "Fddd", "property": "orbital make-up of the electronic states", "method": {"name": "r²SCAN+rVV10, with Löwdin's projections of the states", "program": "our DFT code", "known_error": "In our tests on 61 crystals, our DFT code and VASP agreed within 0.05 eV on a centre and 1 point on a share nine times in ten, but another choice of orbitals often changes a share by 10 to 60% of itself, and typically moves a centre by 0.1 eV, or by 0.3 for an early metal's d and 0.7 for a metal's p."}, "notes": ["Our DFT code projects the states on free atoms' orbitals, made orthogonal by Löwdin's method, and our own script averages over energy, so counts and shares are approximate.", "A shell's centre is the mean energy of the middle 80% of its filled states, over all its element's atoms, and its marks are the means around their 10% and 90% points. Its count includes its share of the bonds, so a formally empty shell has one too.", "Energies are from the valence-band top, and states are counted down to −12 eV, or −17 for Cr 3d and S 3p. A shell may have gaps between its marks, so its centre is a mean and needn't be a level. Weight in a distant band can pull a mark far out, and the centre too.", "The shares of the highest filled and the lowest empty state are means over any states that are degenerate with them. Those within 0.3 eV can differ, since a flatter band nearby can outweigh that state.", "The rest of the states lies in shells that aren't named, such as most elements' outer s, or in no orbital, as between the atoms. Most metals' empty p shells aren't projected on, so their neighbours' counts and shares take in part of that weight.", "The values leave out spin–orbit coupling.", "The remaining notes are on the crystal's structure and ground state.", "Nearly all the compounds of Fr from which the hull is built are copies of like elements' compounds, so a missing competing phase is likelier than usual.", "r²SCAN's large moments can open a gap in a chalcogenide or pnictide of Fe, Co or Ni that is really a metal, as FeSe is, though a real gap may also be over twice as wide.", "r²SCAN+rVV10 can choose the wrong magnetic order, or give one to a crystal that really has none."], "caution": "The crystal's structure or ground state is in some doubt; see the notes after the results.", "values": {"filled_shells": {"Co 3d": {"electrons_per_atom": 7.4, "centre_eV": -3.27, "lower_mark_eV": -5.0, "upper_mark_eV": -1.0}, "Cr 3d": {"electrons_per_atom": 5.0, "centre_eV": -3.13, "lower_mark_eV": -6.4, "upper_mark_eV": -0.9}, "S 3p": {"electrons_per_atom": 4.8, "centre_eV": -3.41, "lower_mark_eV": -5.1, "upper_mark_eV": -1.4}}, "shares_within_0.3_eV_of_the_valence_band_top_percent": {"S 3p": 44, "Co 3d": 38, "Cr 3d": 13, "the rest": 4}, "shares_within_0.3_eV_of_the_conduction_band_bottom_percent": {"Co 3d": 36, "S 3p": 30, "Cr 3d": 29, "the rest": 5}, "shares_of_the_highest_filled_state_percent": {"S 3p": 51, "Co 3d": 36, "Cr 3d": 8, "the rest": 4}, "shares_of_the_lowest_empty_state_percent": {"Co 3d": 53, "Cr 3d": 20, "S 3p": 19, "the rest": 7}, "other_spins_edge_below_the_valence_band_top_eV": 0.8, "other_spins_edge_above_the_conduction_band_bottom_eV": 1.19, "top_and_bottom_have_opposite_spins": false}, "structure": {"origin_choice": 2, "cell": {"a": 5.412, "b": 14.057, "c": 24.832}, "sites": [["Fr", "16g", 0.125, 0.125, 0.4483], ["Co", "8a", 0.125, 0.125, 0.125], ["Cr", "8b", 0.125, 0.125, 0.625], ["S", "32h", 0.1173, 0.289, 0.9253]], "relaxed_in": "r²SCAN+rVV10", "starting_structure": "a guess, made by putting other elements into another crystal's structure, with its cell estimated from like compounds, by learned potentials and a fit to DFT's volumes"}, "ground_state": {"method": "r²SCAN+rVV10", "program": "our DFT code", "energy_above_hull_meV_per_atom": 0, "magnetic_order": "ferrimagnetic", "kind_of_order_is_decided_in_this_method": false}, "notes_on_the_results": {"notes": ["The remaining notes are on the crystal's structure and ground state.", "The magnetic order is undecided, since the lowest states are too close to rank with confidence."]}, "run_times": {"this_property": ["Our DFT code, r²SCAN+rVV10 single point with density of states (16 atoms, 6×6×6 k-mesh, 11×11×11 k-mesh for the density of states, spin-polarised): 3.5 min on 16 vCPUs (Intel Xeon)."]}}